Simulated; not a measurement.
{"formula": "Y2VRu3", "space_group": "Cmmm", "property": "plasma frequency and Fermi velocity", "method": {"name": "r²SCAN", "program": "The DFT code and BoltzTraP2 26.3.1", "known_error": "In our tests on 28 metals, its plasma frequencies missed the measured ones by 13% in the median and were mostly too high, most of all in the magnets Fe and FeSn, at 1.7 and 2.6 times the measured."}, "notes": ["BoltzTraP2 interpolated the bands from 430 irreducible k-points. The sums over the Fermi surface are at 300 K, without spin–orbit coupling. The plasma frequency is Drude's, unscreened. All electrons are taken to have one mean free path λ, which isn't calculated. Correlations that make electrons heavier are left out."], "caution": "The crystal's structure or ground state is in some doubt; see the notes after the results.", "values": {"plasma_frequency_eV": 4.17, "rms_fermi_velocity_1e5_m_per_s": 6.16, "resistivity_times_mean_free_path_1e-16_ohm_m2": 18.2, "lowest_plasma_frequency_eV": 3.98, "highest_plasma_frequency_eV": 4.4, "resistivity_times_mean_free_path_along_best_axis_1e-16_ohm_m2": 16.4, "resistivity_times_mean_free_path_along_worst_axis_1e-16_ohm_m2": 20.3}, "structure": {"cell": {"a": 4.576, "b": 13.705, "c": 6.669}, "sites": [["Y", "2a", 0, 0, 0], ["Y", "2d", 0, 0, 0.5], ["Y", "4i", 0, 0.3344, 0], ["V", "4j", 0, 0.3279, 0.5], ["Ru", "4l", 0, 0.5, 0.2735], ["Ru", "8n", 0, 0.177, 0.2847]], "relaxed_in": "r²SCAN", "starting_structure": "a guess, made by putting other elements into a known structure and scaling its cell"}, "ground_state": {"method": "r²SCAN", "program": "dft", "energy_above_hull_meV_per_atom": 103, "magnetic_order": "none"}, "notes_on_the_results": {"notes": ["The plasma frequency is 4.40 eV along a, 4.11 along c and 3.98 along b, with a root mean square of 4.17. On their own k-mesh, these sums have 0.30 states per eV and atom at the Fermi level.", "The resistivity times λ is 16.4 × 10⁻¹⁶ Ω m² along a, 18.2 along c and 20.3 along b, with a harmonic mean of 18.2.", "The remaining notes are on the crystal's structure and ground state.", "The crystal lies 103 meV per atom above another structure of this formula, one built by analogy with a form of Y₂NpRu₃, in space group P6_3/mmc."]}, "run_times": {"this_property": ["r²SCAN single point with band energies, 5 runs (12 atoms, 192 k-points): from 8 s (bands at 72 k-points) to 29 s (bands at 320 k-points) on 16 vCPUs (Intel Xeon), summing to 1.8 min.", "BoltzTraP2, band interpolation and Boltzmann transport, 3 runs (12 atoms, 7 bands): from 4 s (72 irreducible k-points) to 6 s (430 irreducible k-points) on 4 vCPUs (Intel Xeon), summing to 15 s.", "Together these used 30 vCPU-minutes."]}}